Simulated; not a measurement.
{"film": "amorphous In–Zn oxide (In:Zn = 2:1)", "defect": "an added H₂ molecule", "series": "H₂ molecules in amorphous In–Zn oxide (In:Zn = 2:1), from site to site", "method": "Plane-wave PAW DFT in our DFT code, at the one k-point (¼, ¼, ¼) and at the film's own fixed lattice. r²SCAN found the structures, with the middle of a smooth cutoff at 330 eV in the searches and then at 540 eV. HSE06, DD-PBE0 and HISS are single points at those structures, at 510 eV. DD-PBE0 has 1/ε∞ = 0.246 of exact exchange, by the film's calculated ε∞, and HISS is a double range-separated hybrid. An even number of electrons was relaxed without spin, and then tested for a lower magnetic state in r²SCAN, but in the hybrids only at saddles with a narrow gap. \"HSE06, relaxed\" is no single point, but has each structure converged again in HSE06. At each charge DFT relaxed starting structures about the site, and for a full shell that stayed there a learned potential proposed more. The lowest form at the site was taken, which needn't be the lowest in the cell. Where hops were searched, it then settled, step by step, into any lower minimum that it reaches with its electrons kept, either over less than 0.2 eV or, if that minimum is no hop away, by a way no higher than its lowest hop. Values are for the settled form unless they say otherwise. Only intact H₂ was searched, and a split pair may lie lower. Its turning is treated as a harmonic vibration, which is crude in a wide void. A hop moves an O or H by over 1.5 Å to another site, or changes what an H is bonded to. It keeps any trapped electrons at every minimum and saddle on its way, and in r²SCAN has a barrier back of at least 0.15 eV. Its barrier is r²SCAN's highest saddle over the start, with no zero-point energy or correction for images. Where it has several, those within 0.1 eV of that one were tested too, and some lower ones, as where its prefactor is large. Its rate adds the waiting time over any of them that lengthens the wait by a quarter or more in some method. An untested one may still be the slowest. A rate is along that one way, and counts no time in any minimum but the start. A hop's end may fall further. A single hop may be undone, so these aren't the activation energies of diffusion. Climbing-image nudged elastic bands (NEBs) ran towards the likeliest neighbouring minima. A saddle was sought at each hump, and any that converged was relaxed down both sides, until saddles, or NEBs with no hump, joined the two ends, or a few rounds had run. The lowest hops found are given, with each sort of end in turn. Rates are from harmonic transition-state theory with quantum modes and no thermal expansion, times Skodje and Truhlar's tunnelling factor for a parabolic barrier. A prefactor is one saddle's rate divided by exp(−barrier/kT), so it includes the zero-point energy, which the barrier leaves out. Every method's rate has r²SCAN's prefactor, in which any other mode within 15 cm⁻¹ of zero counts as 15. The modes are the whole cell's, at the lower cutoff. Structures and charges are r²SCAN's. In, Ga and Zn count as bonded to O within 2.65, 2.35 and 2.5 Å, and to H within 2.45, 2.2 and 2.25. A bond to O is broken or made if it passes that by 0.15 Å on both sides. Coordinates are in Å from the O, the vacant site, the H or the middle of two H.", "film's_making": "The film is modelled by 8 cubic, periodic and stoichiometric cells of 168 atoms, with no surface and no hydrogen of their own. A learned potential cooled each from a melt, at 30 K/ps from 1,900 to 700 K, at no pressure. Most compositions were cooled more slowly, but those like this one then tend to crystallise. r²SCAN relaxed the cells to zero pressure, though a cube keeps a shear stress of about 1 GPa, and aged them: it put a vacancy (neutral, and +2) or a proton at each O, or a hydride beside each metal atom, relaxed, undid that and relaxed again, and kept any form that was over 0.04 eV lower with no O–O or metal–metal bond. A wider search can still find lower ones. A sputtered or ALD film isn't made so, and its structure may differ.", "known_errors": "At 34 sites r²SCAN's search was repeated with twice the effort and another seed. Of their 50 lowest barriers, 37 stayed within 0.05 eV. The rest moved by a median of 24%, and three several-fold, mostly as the defect began in another form. At the full cutoff and with opposite finite differences, 12 hops' r²SCAN prefactors moved by 0.08 of a decade (root mean square; 20%), but the harmonic approximation itself wasn't tested. Converged again in cells eight times as large, in r²SCAN at the lower cutoff, 61 barriers moved by 0.10 eV (root mean square; 12% of their mean), and most where the defect rearranges the film widely. Nine more had saddles whose filled level lay over r²SCAN's conduction edge or within 0.3 eV of it, and at least four of those ionised. Even with their electrons kept at the defect, the nine fell by 25% on average (17% in HSE06 at those structures), and two by over 75%. At the same structures, 31 r²SCAN barriers differed in VASP by 0.05 eV (root mean square; 6%). Against the RPA at the same structures, 36 barriers of defects with H were on average 12% lower in r²SCAN, and 7 to 8% in HSE06 and DD-PBE0, while HISS's scattered by 12%. For 24 of bare vacancies, the root mean square difference was 5% in HSE06 and DD-PBE0, 10% in r²SCAN and 14% in HISS.", "lab_check": "We found no measured barrier or rate that is known to be this defect's, so these values are unchecked. Models of films' anneals and transistors' drift that were built on like calculations have missed their tests against measurements.", "cell": {"atoms": "In48 Zn24 O96", "side_Å": 13.02, "film's_density_g/cm³": 6.48}, "site": "cell 4, site 95, an O that was chosen beside its cell's widest void", "charges": [{"charge": "0", "start": {"hydrogen_is": "H₂", "hydrogen": [{"nearest_O_Å": 2.082, "other_H_Å": 0.751, "Bader_charge_e": -0.05}, {"nearest_O_Å": 2.208, "other_H_Å": 0.751, "Bader_charge_e": 0.02}]}, "search": "33 relaxations at neighbouring places, 26 NEBs and 33 saddles", "hops": [{"hop": "from H₂ to one H on metal and a hydroxyl", "saddles_on_the_way": 1, "H_moves_Å": [1.12, 0.98], "film's_change": {"furthest_move": "O by 0.32 Å"}, "saddle": {"its_unstable_mode_moves_most": "H", "hydrogen": [{"nearest_O_Å": 2.212, "its_metals": "In at 2.07 Å (5 O)", "other_H_Å": 0.957, "Bader_charge_e": -0.39}, {"nearest_O_Å": 1.28, "next_O_Å": 2.68, "between_those_O_Å": 2.75, "nearest_O's_metals": "In at 2.13 Å (5 O), In at 2.17 Å (5 O), In at 2.22 Å (6 O)", "other_H_Å": 0.957, "Bader_charge_e": 0.37}], "atoms_within_3.5_Å_of_the_moving_H_xyz": "H 0.00 0.00 0.00; H 0.07 0.30 -0.91; O -0.19 -0.03 1.27; In -1.56 1.57 0.75; In 1.50 1.31 1.79; O 0.25 2.60 0.61; O 0.92 -2.54 0.01; In 0.29 -1.99 1.96; In -1.12 0.88 -2.50; O -2.57 1.28 -1.01; O -0.94 -1.25 -2.68; O 2.50 -0.51 2.13; O 1.99 1.06 -2.45; In 1.65 2.70 -1.17; O -2.95 -1.48 0.75; O 3.02 1.72 0.30", "imaginary_wavenumber_cm⁻¹": 839}, "end": {"hydrogen_is": "one H on metal and a hydroxyl", "hydrogen": [{"nearest_O_Å": 2.37, "its_metals": "In at 1.85 Å (5 O), In at 2.29 Å (5 O)", "other_H_Å": 1.631, "Bader_charge_e": -0.47}, {"nearest_O_Å": 0.985, "next_O_Å": 2.36, "between_those_O_Å": 2.9, "nearest_O's_metals": "In at 2.17 Å (6 O), In at 2.26 Å (5 O), In at 2.31 Å (6 O)", "other_H_Å": 1.631, "Bader_charge_e": 0.58}]}, "end_over_the_start_eV": {"r²SCAN": 0.15, "HSE06": 0.05, "DD-PBE0": 0.06, "HISS": 0.1, "HSE06, relaxed": 0.04}, "barrier_eV": {"r²SCAN": 0.43, "HSE06": 0.44, "DD-PBE0": 0.45, "HISS": 0.55, "HSE06, relaxed": 0.44}, "barrier's_range_across_methods": {"eV": 0.12, "percent_of_their_mean": 27}, "zero-point_change_eV": -0.04, "rates": {"100 °C": {"prefactor_THz": 17.0, "log10_of_the_rate_per_second": {"r²SCAN": 7.5, "HSE06": 7.3, "DD-PBE0": 7.2, "HISS": 5.8, "HSE06, relaxed": 7.3}, "range_in_decades": 1.7, "H's_rate_over_D's": 3.0}, "250 °C": {"prefactor_THz": 7.4, "log10_of_the_rate_per_second": {"r²SCAN": 8.8, "HSE06": 8.6, "DD-PBE0": 8.5, "HISS": 7.6, "HSE06, relaxed": 8.6}, "range_in_decades": 1.2, "H's_rate_over_D's": 2.4}, "400 °C": {"prefactor_THz": 4.6, "log10_of_the_rate_per_second": {"r²SCAN": 9.5, "HSE06": 9.4, "DD-PBE0": 9.3, "HISS": 8.5, "HSE06, relaxed": 9.4}, "range_in_decades": 0.9, "H's_rate_over_D's": 2.1}}}, {"hop": "from H₂ to one H on metal and a hydroxyl", "saddles_on_the_way": 3, "H_moves_Å": [1.12, 1.18], "film's_change": {"furthest_move": "O by 1.49 Å", "move_over_0.5_Å": "2 O and 2 Zn", "bonds_broken": "1 In–O and 1 Zn–O", "bonds_made": "1 In–O and 2 Zn–O"}, "saddle": {"its_unstable_mode_moves_most": "H", "hydrogen": [{"nearest_O_Å": 2.249, "its_metals": "In at 2.29 Å (6 O)", "other_H_Å": 1.115, "Bader_charge_e": -0.45}, {"nearest_O_Å": 1.139, "next_O_Å": 2.72, "between_those_O_Å": 3.13, "nearest_O's_metals": "In at 2.19 Å (6 O), In at 2.21 Å (5 O), In at 2.30 Å (5 O)", "other_H_Å": 1.115, "Bader_charge_e": 0.46}], "atoms_within_3.5_Å_of_the_moving_H_xyz": "H 0.00 0.00 0.00; H 0.14 1.11 -0.03; O -0.14 -1.12 0.18; In -0.85 -0.91 2.27; O -1.54 1.02 2.00; O 2.68 -0.40 -0.42; In -0.95 -2.01 -1.64; In 1.85 -1.83 1.08; O 1.48 0.53 2.35; O -1.88 0.08 -2.24; In 0.33 2.25 1.95; O 0.90 2.20 -2.25; In 2.32 0.67 -2.23; O 1.06 -2.47 -2.19; In 3.17 1.04 1.02", "imaginary_wavenumber_cm⁻¹": 670}, "end": {"hydrogen_is": "one H on metal and a hydroxyl", "hydrogen": [{"nearest_O_Å": 2.5, "its_metals": "In at 1.88 Å (5 O), In at 2.16 Å (5 O)", "other_H_Å": 2.296, "Bader_charge_e": -0.46}, {"nearest_O_Å": 0.973, "next_O_Å": 2.61, "between_those_O_Å": 3.01, "nearest_O's_metals": "In at 2.23 Å (6 O), In at 2.28 Å (5 O), In at 2.41 Å (5 O)", "other_H_Å": 2.296, "Bader_charge_e": 0.58}]}, "end_over_the_start_eV": {"r²SCAN": 0.15, "HSE06": 0.02, "DD-PBE0": 0.03, "HISS": 0.08, "HSE06, relaxed": 0.0}, "barrier_eV": {"r²SCAN": 0.68, "HSE06": 0.67, "DD-PBE0": 0.68, "HISS": 0.85, "HSE06, relaxed": 0.66}, "barrier's_range_across_methods": {"eV": 0.19, "percent_of_their_mean": 27}, "zero-point_change_eV": -0.13, "other_saddles_that_slow_it": [{"over_r²SCAN's_highest_eV": {"r²SCAN": -0.01, "HSE06": -0.11, "DD-PBE0": -0.11, "HISS": -0.16}, "imaginary_wavenumber_cm⁻¹": 146, "zero-point_change_eV": -0.05, "prefactor_THz": {"100 °C": 760.0, "250 °C": 580.0, "400 °C": 480.0}}], "rates": {"100 °C": {"prefactor_THz": 4400.0, "log10_of_the_rate_per_second": {"r²SCAN": 5.8, "HSE06": 6.5, "DD-PBE0": 6.4, "HISS": 4.2, "HSE06, relaxed": 6.7}, "range_in_decades": 2.5, "H's_rate_over_D's": 1.8}, "250 °C": {"prefactor_THz": 1600.0, "log10_of_the_rate_per_second": {"r²SCAN": 8.2, "HSE06": 8.7, "DD-PBE0": 8.6, "HISS": 7.0, "HSE06, relaxed": 8.8}, "range_in_decades": 1.8, "H's_rate_over_D's": 1.8}, "400 °C": {"prefactor_THz": 920.0, "log10_of_the_rate_per_second": {"r²SCAN": 9.5, "HSE06": 9.8, "DD-PBE0": 9.8, "HISS": 8.6, "HSE06, relaxed": 9.9}, "range_in_decades": 1.4, "H's_rate_over_D's": 1.8}}, "notes": ["Its rates, and H's over D's (in r²SCAN), count the other saddle given too, while the barrier and the prefactor beside them are those of r²SCAN's highest alone. A height over it is from single points at both saddles, as the search left them, with spin tested only at a narrow gap. Relaxed HSE06 takes HSE06's."]}, {"hop": "H₂ moves to another place", "saddles_on_the_way": 1, "H_moves_Å": [4.93, 5.08], "film's_change": {"furthest_move": "O by 0.14 Å"}, "saddle": {"its_unstable_mode_moves_most": "H", "hydrogen": [{"nearest_O_Å": 1.928, "its_metals": "In at 2.18 Å (5 O)", "other_H_Å": 0.774, "Bader_charge_e": -0.11}, {"nearest_O_Å": 1.656, "its_metals": "In at 2.37 Å (5 O)", "other_H_Å": 0.774, "Bader_charge_e": 0.09}], "atoms_within_3.5_Å_of_the_moving_H_xyz": "H 0.00 0.00 0.00; H 0.11 -0.60 0.48; O 0.63 1.62 -0.84; In 1.28 1.35 1.15; O -0.29 -1.93 1.38; O -1.69 -1.31 -1.27; Zn -0.01 -2.08 -1.81; In -2.28 -1.67 0.73; In 1.78 0.75 -2.29; In -1.13 2.76 -0.46; O 2.54 -0.21 1.81; Zn -0.30 -0.81 3.04; O 1.90 -1.36 -2.17; O 0.17 1.06 3.01; O 0.16 3.16 1.28", "imaginary_wavenumber_cm⁻¹": 316}, "end": {"hydrogen_is": "H₂", "hydrogen": [{"nearest_O_Å": 2.002, "its_metals": "In at 2.39 Å (5 O)", "other_H_Å": 0.757, "Bader_charge_e": 0.05}, {"nearest_O_Å": 2.425, "its_metals": "In at 2.43 Å (5 O)", "other_H_Å": 0.757, "Bader_charge_e": -0.08}]}, "end_over_the_start_eV": {"r²SCAN": 0.21, "HSE06": 0.22, "DD-PBE0": 0.22, "HISS": 0.24, "HSE06, relaxed": 0.22}, "barrier_eV": {"r²SCAN": 1.13, "HSE06": 1.14, "DD-PBE0": 1.14, "HISS": 1.19, "HSE06, relaxed": 1.13}, "barrier's_range_across_methods": {"eV": 0.06, "percent_of_their_mean": 5}, "zero-point_change_eV": 0.02, "rates": {"100 °C": {"prefactor_THz": 2.2, "log10_of_the_rate_per_second": {"r²SCAN": -2.9, "HSE06": -3.0, "DD-PBE0": -3.0, "HISS": -3.7, "HSE06, relaxed": -3.0}, "range_in_decades": 0.8, "H's_rate_over_D's": 1.3}, "250 °C": {"prefactor_THz": 2.4, "log10_of_the_rate_per_second": {"r²SCAN": 1.5, "HSE06": 1.4, "DD-PBE0": 1.4, "HISS": 0.9, "HSE06, relaxed": 1.5}, "range_in_decades": 0.6, "H's_rate_over_D's": 1.4}, "400 °C": {"prefactor_THz": 2.5, "log10_of_the_rate_per_second": {"r²SCAN": 3.9, "HSE06": 3.9, "DD-PBE0": 3.9, "HISS": 3.5, "HSE06, relaxed": 3.9}, "range_in_decades": 0.5, "H's_rate_over_D's": 1.4}}}]}], "note_on_the_runs": "A run of rough relaxations has up to four, with the time of all and the steps of the longest.", "run_times": ["rough r²SCAN relaxations of a search, in our DFT code, 9 runs (170 atoms): 71 to 362 s each on 8 vCPUs (AMD EPYC).", "rough r²SCAN bands, with their saddles and descents, in our DFT code, 26 runs (170 atoms): 139 to 2,148 s each on 8 vCPUs (AMD EPYC).", "r²SCAN saddle search and single point, in our DFT code, 3 runs (170 atoms): 216 to 317 s each on 8 vCPUs (AMD EPYC).", "single points in HSE06, DD-PBE0, HISS, with the search for lower states, in our DFT code, 5 runs (170 atoms): 39 to 97 s each on one H200.", "HSE06 saddle search and single point, in our DFT code, 2 runs (170 atoms): 33 to 35 s each on one H100.", "r²SCAN relaxation and single point, in our DFT code, 3 runs (170 atoms): 188 to 245 s each on 8 vCPUs (AMD EPYC).", "single points in HSE06, DD-PBE0, HISS, with the search for lower states, in our DFT code (170 atoms): 50 s on one H100.", "HSE06 relaxation and single point, in our DFT code, 3 runs (170 atoms): 21 to 29 s each on one H200.", "the whole cell's rough r²SCAN force constants, by finite differences, in our DFT code, 2 runs (170 atoms): 202 to 216 s each on one H100.", "the whole cell's rough r²SCAN force constants, by finite differences, in our DFT code, 3 runs (170 atoms): 181 to 204 s each on one H200.", "HSE06 saddle search and single point, in our DFT code (170 atoms): 29 s on one H200.", "single points in r²SCAN, HSE06, DD-PBE0, HISS, with the search for lower states, in our DFT code, 4 runs (170 atoms): 40 to 109 s each on one H100."]}